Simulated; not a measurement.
{"series": "The 180° wall on (100), in PbTiO₃ alloyed with Zr, in arrangement 3", "what_changes": "the share of its Ti that is replaced", "about": "These values are gathered from the members' own records, and the series may have further members that aren't given here. A pair of members is compared in the methods that have both. The methods disagree on it if two put it in opposite orders, each by more than any stated margin, and it's otherwise too close to tell if one is within that margin. Signs are counted likewise. A percentage is null where the mean size is within the margin. Agreement between methods doesn't show that they're right.", "quantities": [{"quantity": "the wall's energy, in mJ/m²", "methods_and_checks": ["Plane-wave PAW DFT at 0 K in the DFT code. The structures are r²SCAN+rVV10's, and the other methods are single points on those. No directly measured wall energy was found to check these against."], "members": [{"member": "8.3%", "note": "As those two cells relaxed, 2 of their 72 rows moved by over a third of a reversal, so the walls aren't all flat.", "r²SCAN+rVV10": 206.0, "r²SCAN": 209.0, "PBEsol": 190.0, "LDA": 212.0, "HSE06": 225.0}, {"member": "16.7%", "r²SCAN+rVV10": 175.0, "r²SCAN": 177.0, "PBEsol": 162.0, "LDA": 177.0, "HSE06": 191.0}, {"member": "25.0%", "r²SCAN+rVV10": 152.0, "r²SCAN": 154.0, "PBEsol": 141.0, "LDA": 151.0, "HSE06": 165.0}, {"member": "33.3%", "r²SCAN+rVV10": 136.0, "r²SCAN": 137.0, "PBEsol": 125.0, "LDA": 131.0, "HSE06": 146.0}], "agreement": {"margin": 10.0, "all methods": {"on_each_member's_sign": {"agree": 4, "disagree": 0}, "on_each_pair's_order": {"agree": 6, "disagree": 0}}, "r²SCAN against r²SCAN+rVV10": {"on_each_member's_sign": {"agree": 4, "disagree": 0}, "on_each_pair's_order": {"agree": 6, "disagree": 0}, "mean_difference": 2.0, "mean_absolute_difference_as_percent_of_the_mean_size": 1.2, "mean_absolute_difference_in_changes_between_members_as_percent_of_their_mean_size": 2.6}, "PBEsol against r²SCAN+rVV10": {"on_each_member's_sign": {"agree": 4, "disagree": 0}, "on_each_pair's_order": {"agree": 6, "disagree": 0}, "mean_difference": -12.8, "mean_absolute_difference_as_percent_of_the_mean_size": 7.6, "mean_absolute_difference_in_changes_between_members_as_percent_of_their_mean_size": 7.3}, "LDA against r²SCAN+rVV10": {"on_each_member's_sign": {"agree": 4, "disagree": 0}, "on_each_pair's_order": {"agree": 6, "disagree": 0}, "mean_difference": 0.5, "mean_absolute_difference_as_percent_of_the_mean_size": 2.1, "mean_absolute_difference_in_changes_between_members_as_percent_of_their_mean_size": 15.5}, "HSE06 against r²SCAN+rVV10": {"on_each_member's_sign": {"agree": 4, "disagree": 0}, "on_each_pair's_order": {"agree": 6, "disagree": 0}, "mean_difference": 14.5, "mean_absolute_difference_as_percent_of_the_mean_size": 8.7, "mean_absolute_difference_in_changes_between_members_as_percent_of_their_mean_size": 12.9}}}, {"quantity": "the mean barrier to one step of the wall, in mJ/m²", "methods_and_checks": ["Plane-wave PAW DFT at 0 K in the DFT code. The structures are r²SCAN+rVV10's, and the other methods are single points on those. These barriers are for a periodic cell, and none has been checked against a measurement. In AlN eight defects' effects on one changed by 100% of their mean size, on average, in a cell of twice the area. The wall was held flat, so that all the rows of atoms in one plane reverse together. A wall that moves row by row meets lower barriers."], "members": [{"member": "8.3%", "note": "As those two cells relaxed, 2 of their 72 rows moved by over a third of a reversal, so the walls aren't all flat.", "r²SCAN+rVV10": 107.0, "r²SCAN": 110.0, "PBEsol": 106.0, "LDA": 115.0, "HSE06": 129.0}, {"member": "16.7%", "r²SCAN+rVV10": 70.0, "r²SCAN": 73.0, "PBEsol": 70.0, "LDA": 77.0, "HSE06": 83.0}, {"member": "25.0%", "r²SCAN+rVV10": 63.0, "r²SCAN": 65.0, "PBEsol": 63.0, "LDA": 68.0, "HSE06": 74.0}, {"member": "33.3%", "r²SCAN+rVV10": 48.0, "r²SCAN": 50.0, "PBEsol": 49.0, "LDA": 54.0, "HSE06": 61.0}], "agreement": {"margin": 10.0, "all methods": {"on_each_member's_sign": {"agree": 4, "disagree": 0}, "on_each_pair's_order": {"agree": 5, "disagree": 0, "too_close_to_tell": 1}}, "r²SCAN against r²SCAN+rVV10": {"on_each_member's_sign": {"agree": 4, "disagree": 0}, "on_each_pair's_order": {"agree": 5, "disagree": 0, "too_close_to_tell": 1}, "mean_difference": 2.5, "mean_absolute_difference_as_percent_of_the_mean_size": 3.5, "mean_absolute_difference_in_changes_between_members_as_percent_of_their_mean_size": 2.2}, "PBEsol against r²SCAN+rVV10": {"on_each_member's_sign": {"agree": 4, "disagree": 0}, "on_each_pair's_order": {"agree": 5, "disagree": 0, "too_close_to_tell": 1}, "mean_difference": 0.0, "mean_absolute_difference_as_percent_of_the_mean_size": 0.7, "mean_absolute_difference_in_changes_between_members_as_percent_of_their_mean_size": 3.3}, "LDA against r²SCAN+rVV10": {"on_each_member's_sign": {"agree": 4, "disagree": 0}, "on_each_pair's_order": {"agree": 5, "disagree": 0, "too_close_to_tell": 1}, "mean_difference": 6.5, "mean_absolute_difference_as_percent_of_the_mean_size": 9.0, "mean_absolute_difference_in_changes_between_members_as_percent_of_their_mean_size": 5.4}, "HSE06 against r²SCAN+rVV10": {"on_each_member's_sign": {"agree": 4, "disagree": 0}, "on_each_pair's_order": {"agree": 5, "disagree": 0, "too_close_to_tell": 1}, "mean_difference": 14.8, "mean_absolute_difference_as_percent_of_the_mean_size": 20.5, "mean_absolute_difference_in_changes_between_members_as_percent_of_their_mean_size": 17.9}}}]}